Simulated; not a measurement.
{"series": "Wet etching by F⁻, with 2 further water molecules: Si–CH₃, with OH or F on the centre", "what_changes": "the number of F groups on the centre", "about": "These values are gathered from the members' own records, and the series may have further members that aren't given here. A pair of members is compared in the methods that have both. The methods disagree on it if two put it in opposite orders, each by more than any stated margin, and it's otherwise too close to tell if one is within that margin. Signs are counted likewise. A percentage is null where the mean size is within the margin. Agreement between methods doesn't show that they're right.", "quantities": [{"quantity": "the free-energy barrier at 25 °C, in kJ/mol, as the largest rise from the separate reactants, their complex or an intermediate", "methods_and_checks": ["Each cluster is a free molecule, whose name gives the bond that breaks after a dash, or as atoms 1 and 2 of its SMILES, and one step's rate isn't a film's etch rate. The functionals' values are def2-TZVPD single points by PySCF 2.15.1, in SMD water unless another continuum is named, on B3LYP-D4's structures, which a learned potential proposed, and with B3LYP-D4's vibrations. Any CCSD(T) is Psi4 1.11's DLPNO, with MP2's correction to the basis limit and ωB97M-V's solvation. The separate reactants are the cluster alone, and the etchant with its waters, each at 1 mol/L but for water, which is pure. Every method's barrier is along the path whose top is the lowest found by ωB97M-V, though it may start from a minimum beside that path, and every method's highest free energy is on that same path, which needn't be the lowest by the other methods. These calculations missed their check against measurements. ωB97M-V's barriers are 13 kJ/mol (17%) off on average for molecules in water, and order 49 of 53 clearly different pairs rightly, but its differences are about as far off as the measured ones are large. Against films' etch rates it's 27 kJ/mol (30%) off for Si, Ge and their compounds, and 44 (54%) too low for metals' oxides. It orders only 24 of 35 clear pairs of films rightly, and wrongly makes nitride faster than silica in dilute HF, and Ge slower than Si in H₂O₂."], "members": [{"member": "Si(OH)₃–CH₃", "note": "Associative.", "ωB97M-V": 144.7, "PBE0-D3(BJ)": 145.9, "r²SCAN-D4": 139.4, "LC-ωPBE-D3(BJ)": 159.2, "CCSD(T)": 144.0, "ωB97M-V in C-PCM": 144.6}, {"member": "SiF₃–CH₃", "note": "Associative.", "ωB97M-V": 129.9, "PBE0-D3(BJ)": 125.7, "r²SCAN-D4": 115.6, "LC-ωPBE-D3(BJ)": 127.2, "CCSD(T)": 138.7, "ωB97M-V in C-PCM": 128.1}], "agreement": {"margin": 4.0, "all methods": {"on_each_member's_sign": {"agree": 2, "disagree": 0}, "on_each_pair's_order": {"agree": 1, "disagree": 0}}, "PBE0-D3(BJ) against ωB97M-V": {"on_each_member's_sign": {"agree": 2, "disagree": 0}, "on_each_pair's_order": {"agree": 1, "disagree": 0}, "mean_difference": -1.5, "mean_absolute_difference_as_percent_of_the_mean_size": 2.0, "mean_absolute_difference_in_changes_between_members_as_percent_of_their_mean_size": 36.5}, "r²SCAN-D4 against ωB97M-V": {"on_each_member's_sign": {"agree": 2, "disagree": 0}, "on_each_pair's_order": {"agree": 1, "disagree": 0}, "mean_difference": -9.8, "mean_absolute_difference_as_percent_of_the_mean_size": 7.1, "mean_absolute_difference_in_changes_between_members_as_percent_of_their_mean_size": 60.8}, "LC-ωPBE-D3(BJ) against ωB97M-V": {"on_each_member's_sign": {"agree": 2, "disagree": 0}, "on_each_pair's_order": {"agree": 1, "disagree": 0}, "mean_difference": 5.9, "mean_absolute_difference_as_percent_of_the_mean_size": 6.3, "mean_absolute_difference_in_changes_between_members_as_percent_of_their_mean_size": 116.2}, "CCSD(T) against ωB97M-V": {"on_each_member's_sign": {"agree": 2, "disagree": 0}, "on_each_pair's_order": {"agree": 1, "disagree": 0}, "mean_difference": 4.05, "mean_absolute_difference_as_percent_of_the_mean_size": 3.5, "mean_absolute_difference_in_changes_between_members_as_percent_of_their_mean_size": 64.2}, "ωB97M-V in C-PCM against ωB97M-V": {"on_each_member's_sign": {"agree": 2, "disagree": 0}, "on_each_pair's_order": {"agree": 1, "disagree": 0}, "mean_difference": -0.95, "mean_absolute_difference_as_percent_of_the_mean_size": 0.7, "mean_absolute_difference_in_changes_between_members_as_percent_of_their_mean_size": 11.5}}}, {"quantity": "the path's highest free energy above the separate reactants at 25 °C, in kJ/mol", "methods_and_checks": ["Each cluster is a free molecule, whose name gives the bond that breaks after a dash, or as atoms 1 and 2 of its SMILES, and one step's rate isn't a film's etch rate. The functionals' values are def2-TZVPD single points by PySCF 2.15.1, in SMD water unless another continuum is named, on B3LYP-D4's structures, which a learned potential proposed, and with B3LYP-D4's vibrations. Any CCSD(T) is Psi4 1.11's DLPNO, with MP2's correction to the basis limit and ωB97M-V's solvation. The separate reactants are the cluster alone, and the etchant with its waters, each at 1 mol/L but for water, which is pure. Every method's barrier is along the path whose top is the lowest found by ωB97M-V, though it may start from a minimum beside that path, and every method's highest free energy is on that same path, which needn't be the lowest by the other methods. These calculations missed their check against measurements. ωB97M-V's barriers are 13 kJ/mol (17%) off on average for molecules in water, and order 49 of 53 clearly different pairs rightly, but its differences are about as far off as the measured ones are large. Against films' etch rates it's 27 kJ/mol (30%) off for Si, Ge and their compounds, and 44 (54%) too low for metals' oxides. It orders only 24 of 35 clear pairs of films rightly, and wrongly makes nitride faster than silica in dilute HF, and Ge slower than Si in H₂O₂."], "members": [{"member": "Si(OH)₃–CH₃", "ωB97M-V": 144.7, "PBE0-D3(BJ)": 143.2, "r²SCAN-D4": 131.3, "LC-ωPBE-D3(BJ)": 159.2, "CCSD(T)": 144.0, "ωB97M-V in C-PCM": 139.9}, {"member": "SiF₃–CH₃", "ωB97M-V": 108.3, "PBE0-D3(BJ)": 111.3, "r²SCAN-D4": 95.3, "LC-ωPBE-D3(BJ)": 112.7, "CCSD(T)": 117.5, "ωB97M-V in C-PCM": 104.8}], "agreement": {"margin": 4.0, "all methods": {"on_each_member's_sign": {"agree": 2, "disagree": 0}, "on_each_pair's_order": {"agree": 1, "disagree": 0}}, "PBE0-D3(BJ) against ωB97M-V": {"on_each_member's_sign": {"agree": 2, "disagree": 0}, "on_each_pair's_order": {"agree": 1, "disagree": 0}, "mean_difference": 0.75, "mean_absolute_difference_as_percent_of_the_mean_size": 1.8, "mean_absolute_difference_in_changes_between_members_as_percent_of_their_mean_size": 12.4}, "r²SCAN-D4 against ωB97M-V": {"on_each_member's_sign": {"agree": 2, "disagree": 0}, "on_each_pair's_order": {"agree": 1, "disagree": 0}, "mean_difference": -13.2, "mean_absolute_difference_as_percent_of_the_mean_size": 10.4, "mean_absolute_difference_in_changes_between_members_as_percent_of_their_mean_size": 1.1}, "LC-ωPBE-D3(BJ) against ωB97M-V": {"on_each_member's_sign": {"agree": 2, "disagree": 0}, "on_each_pair's_order": {"agree": 1, "disagree": 0}, "mean_difference": 9.45, "mean_absolute_difference_as_percent_of_the_mean_size": 7.5, "mean_absolute_difference_in_changes_between_members_as_percent_of_their_mean_size": 27.7}, "CCSD(T) against ωB97M-V": {"on_each_member's_sign": {"agree": 2, "disagree": 0}, "on_each_pair's_order": {"agree": 1, "disagree": 0}, "mean_difference": 4.25, "mean_absolute_difference_as_percent_of_the_mean_size": 3.9, "mean_absolute_difference_in_changes_between_members_as_percent_of_their_mean_size": 27.2}, "ωB97M-V in C-PCM against ωB97M-V": {"on_each_member's_sign": {"agree": 2, "disagree": 0}, "on_each_pair's_order": {"agree": 1, "disagree": 0}, "mean_difference": -4.15, "mean_absolute_difference_as_percent_of_the_mean_size": 3.3, "mean_absolute_difference_in_changes_between_members_as_percent_of_their_mean_size": 3.6}}}]}